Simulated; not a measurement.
{"series": "Wet etching by OH⁻, with 6 further water molecules: Si–SiH₃, with H or OH on the centre", "what_changes": "the number of OH groups on the centre", "about": "These values are gathered from the members' own records, and the series may have further members that aren't given here. A pair of members is compared in the methods that have both. The methods disagree on it if two put it in opposite orders, each by more than any stated margin, and it's otherwise too close to tell if one is within that margin. Signs are counted likewise. A percentage is null where the mean size is within the margin. Agreement between methods doesn't show that they're right.", "quantities": [{"quantity": "the free-energy barrier at 25 °C, in kJ/mol, as the largest rise from the separate reactants, their complex or an intermediate", "methods_and_checks": ["Each cluster is a free molecule, whose name gives the bond that breaks after a dash, or as atoms 1 and 2 of its SMILES, and one step's rate isn't a film's etch rate. The functionals' values are def2-TZVPD single points by PySCF 2.15.1, in SMD water unless another continuum is named, on B3LYP-D4's structures, which a learned potential proposed, and with B3LYP-D4's vibrations. Any CCSD(T) is Psi4 1.11's DLPNO, with MP2's correction to the basis limit and ωB97M-V's solvation. The separate reactants are the cluster alone, and the etchant with its waters, each at 1 mol/L but for water, which is pure. Every method's barrier is along the path whose top is the lowest found by ωB97M-V, though it may start from a minimum beside that path, and every method's highest free energy is on that same path, which needn't be the lowest by the other methods. These calculations missed their check against measurements. ωB97M-V's barriers are 13 kJ/mol (17%) off on average for molecules in water, and order 49 of 53 clearly different pairs rightly, but its differences are about as far off as the measured ones are large. Against films' etch rates it's 27 kJ/mol (30%) off for Si, Ge and their compounds, and 44 (54%) too low for metals' oxides. It orders only 24 of 35 clear pairs of films rightly, and wrongly makes nitride faster than silica in dilute HF, and Ge slower than Si in H₂O₂.", "Water's own path also runs in such a bath, so a barrier above water's doesn't mean that this etchant slows the step."], "members": [{"member": "SiH₃–SiH₃", "note": "Associative.", "ωB97M-V": 55.1, "PBE0-D3(BJ)": 54.4, "r²SCAN-D4": 56.9, "LC-ωPBE-D3(BJ)": 68.4, "CCSD(T)": 63.3, "ωB97M-V in C-PCM": 47.7}, {"member": "Si(OH)₃–SiH₃", "note": "Associative.", "ωB97M-V": 55.3, "PBE0-D3(BJ)": 60.4, "r²SCAN-D4": 57.2, "LC-ωPBE-D3(BJ)": 57.8, "ωB97M-V in C-PCM": 52.8}], "agreement": {"margin": 4.0, "all methods": {"on_each_member's_sign": {"agree": 2, "disagree": 0}, "on_each_pair's_order": {"agree": 0, "disagree": 1}}, "PBE0-D3(BJ) against ωB97M-V": {"on_each_member's_sign": {"agree": 2, "disagree": 0}, "on_each_pair's_order": {"agree": 0, "disagree": 0, "too_close_to_tell": 1}, "mean_difference": 2.2, "mean_absolute_difference_as_percent_of_the_mean_size": 5.3, "mean_absolute_difference_in_changes_between_members_as_percent_of_their_mean_size": null}, "r²SCAN-D4 against ωB97M-V": {"on_each_member's_sign": {"agree": 2, "disagree": 0}, "on_each_pair's_order": {"agree": 0, "disagree": 0, "too_close_to_tell": 1}, "mean_difference": 1.85, "mean_absolute_difference_as_percent_of_the_mean_size": 3.4, "mean_absolute_difference_in_changes_between_members_as_percent_of_their_mean_size": null}, "LC-ωPBE-D3(BJ) against ωB97M-V": {"on_each_member's_sign": {"agree": 2, "disagree": 0}, "on_each_pair's_order": {"agree": 0, "disagree": 0, "too_close_to_tell": 1}, "mean_difference": 7.9, "mean_absolute_difference_as_percent_of_the_mean_size": 14.3, "mean_absolute_difference_in_changes_between_members_as_percent_of_their_mean_size": null}, "ωB97M-V in C-PCM against ωB97M-V": {"on_each_member's_sign": {"agree": 2, "disagree": 0}, "on_each_pair's_order": {"agree": 0, "disagree": 0, "too_close_to_tell": 1}, "mean_difference": -4.95, "mean_absolute_difference_as_percent_of_the_mean_size": 9.0, "mean_absolute_difference_in_changes_between_members_as_percent_of_their_mean_size": null}}}, {"quantity": "the path's highest free energy above the separate reactants at 25 °C, in kJ/mol", "methods_and_checks": ["Each cluster is a free molecule, whose name gives the bond that breaks after a dash, or as atoms 1 and 2 of its SMILES, and one step's rate isn't a film's etch rate. The functionals' values are def2-TZVPD single points by PySCF 2.15.1, in SMD water unless another continuum is named, on B3LYP-D4's structures, which a learned potential proposed, and with B3LYP-D4's vibrations. Any CCSD(T) is Psi4 1.11's DLPNO, with MP2's correction to the basis limit and ωB97M-V's solvation. The separate reactants are the cluster alone, and the etchant with its waters, each at 1 mol/L but for water, which is pure. Every method's barrier is along the path whose top is the lowest found by ωB97M-V, though it may start from a minimum beside that path, and every method's highest free energy is on that same path, which needn't be the lowest by the other methods. These calculations missed their check against measurements. ωB97M-V's barriers are 13 kJ/mol (17%) off on average for molecules in water, and order 49 of 53 clearly different pairs rightly, but its differences are about as far off as the measured ones are large. Against films' etch rates it's 27 kJ/mol (30%) off for Si, Ge and their compounds, and 44 (54%) too low for metals' oxides. It orders only 24 of 35 clear pairs of films rightly, and wrongly makes nitride faster than silica in dilute HF, and Ge slower than Si in H₂O₂.", "Water's own path also runs in such a bath, so a barrier above water's doesn't mean that this etchant slows the step."], "members": [{"member": "SiH₃–SiH₃", "ωB97M-V": 55.1, "PBE0-D3(BJ)": 54.4, "r²SCAN-D4": 56.9, "LC-ωPBE-D3(BJ)": 68.4, "CCSD(T)": 63.3, "ωB97M-V in C-PCM": 47.7}, {"member": "Si(OH)₃–SiH₃", "ωB97M-V": 39.8, "PBE0-D3(BJ)": 40.7, "r²SCAN-D4": 34.6, "LC-ωPBE-D3(BJ)": 48.2, "ωB97M-V in C-PCM": 31.4}], "agreement": {"margin": 4.0, "all methods": {"on_each_member's_sign": {"agree": 2, "disagree": 0}, "on_each_pair's_order": {"agree": 1, "disagree": 0}}, "PBE0-D3(BJ) against ωB97M-V": {"on_each_member's_sign": {"agree": 2, "disagree": 0}, "on_each_pair's_order": {"agree": 1, "disagree": 0}, "mean_difference": 0.1, "mean_absolute_difference_as_percent_of_the_mean_size": 1.7, "mean_absolute_difference_in_changes_between_members_as_percent_of_their_mean_size": 10.5}, "r²SCAN-D4 against ωB97M-V": {"on_each_member's_sign": {"agree": 2, "disagree": 0}, "on_each_pair's_order": {"agree": 1, "disagree": 0}, "mean_difference": -1.7, "mean_absolute_difference_as_percent_of_the_mean_size": 7.4, "mean_absolute_difference_in_changes_between_members_as_percent_of_their_mean_size": 45.8}, "LC-ωPBE-D3(BJ) against ωB97M-V": {"on_each_member's_sign": {"agree": 2, "disagree": 0}, "on_each_pair's_order": {"agree": 1, "disagree": 0}, "mean_difference": 10.9, "mean_absolute_difference_as_percent_of_the_mean_size": 22.9, "mean_absolute_difference_in_changes_between_members_as_percent_of_their_mean_size": 32.0}, "ωB97M-V in C-PCM against ωB97M-V": {"on_each_member's_sign": {"agree": 2, "disagree": 0}, "on_each_pair's_order": {"agree": 1, "disagree": 0}, "mean_difference": -7.9, "mean_absolute_difference_as_percent_of_the_mean_size": 16.6, "mean_absolute_difference_in_changes_between_members_as_percent_of_their_mean_size": 6.5}}}]}